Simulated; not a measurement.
{"formula": "Ta6C5", "space_group": "P3_112", "property": "plasma frequency and Fermi velocity", "method": {"name": "r²SCAN", "program": "The DFT code and BoltzTraP2 26.3.1", "known_error": "In our tests on 28 metals, its plasma frequencies missed the measured ones by 13% in the median and were mostly too high, most of all in the magnets Fe and FeSn, at 1.7 and 2.6 times the measured."}, "notes": ["BoltzTraP2 interpolated the bands from 424 irreducible k-points. The sums over the Fermi surface are at 300 K, without spin–orbit coupling. The plasma frequency is Drude's, unscreened. All electrons are taken to have one mean free path λ, which isn't calculated. Correlations that make electrons heavier are left out."], "structure": {"cell": {"a": 5.452, "c": 15.368}, "sites": [["Ta", "6c", 0.0962, 0.2077, 0.9174], ["Ta", "6c", 0.0943, 0.5408, 0.2542], ["Ta", "6c", 0.4429, 0.205, 0.7496], ["C", "3a", 0.11, 0.89, "1/3"], ["C", "3a", 0.4438, 0.5562, "1/3"], ["C", "3a", 0.7772, 0.2228, "1/3"], ["C", "3b", 0.1137, 0.8863, "5/6"], ["C", "3b", 0.778, 0.222, "5/6"]], "relaxed_in": "r²SCAN", "starting_structure": "a guess, made by putting other elements into another crystal's structure, and relaxing or resizing it with learned potentials"}, "values": {"plasma_frequency_eV": 2.72, "rms_fermi_velocity_1e5_m_per_s": 3.62, "resistivity_times_mean_free_path_1e-16_ohm_m2": 26.5, "lowest_plasma_frequency_eV": 2.19, "highest_plasma_frequency_eV": 2.95, "resistivity_times_mean_free_path_along_best_axis_1e-16_ohm_m2": 21.6, "resistivity_times_mean_free_path_along_worst_axis_1e-16_ohm_m2": 48.8}, "ground_state": {"method": "r²SCAN", "program": "dft", "energy_above_hull_meV_per_atom": 0, "magnetic_order": "none"}, "notes_on_the_results": {"notes": ["The plasma frequency is 2.95 eV in the ab plane and 2.19 along c, with a root mean square of 2.72. On their own k-mesh, these sums have 0.26 states per eV and atom at the Fermi level.", "The resistivity times λ is 21.6 × 10⁻¹⁶ Ω m² in the ab plane and 48.8 along c, with a harmonic mean of 26.5."]}, "run_times": {"this_property": ["r²SCAN single point with band energies, 7 runs (33 atoms, 147 k-points): from 22 s (bands at 25 k-points) to 2.4 min (bands at 320 k-points) on 16 vCPUs (AMD EPYC), summing to 11 min.", "BoltzTraP2, band interpolation and Boltzmann transport, 4 runs (33 atoms): from 2 s (8 bands, 162 irreducible k-points) to 4 s (8 bands, 424 irreducible k-points) on 4 vCPUs (AMD EPYC), summing to 12 s.", "Together these used 3.0 vCPU-hours."]}}